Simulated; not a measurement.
{"formula": "Sc2Mn4Si5", "space_group": "Ibam", "property": "plasma frequency and Fermi velocity", "method": {"name": "r²SCAN", "program": "The DFT code and BoltzTraP2 26.3.1", "known_error": "In our tests on 28 metals, its plasma frequencies missed the measured ones by 13% in the median and were mostly too high, most of all in the magnets Fe and FeSn, at 1.7 and 2.6 times the measured."}, "notes": ["BoltzTraP2 interpolated the bands from 3958 irreducible k-points. The sums over the Fermi surface are at 300 K, without spin–orbit coupling, averaged over magnetic domains. The plasma frequency is Drude's, unscreened. All electrons are taken to have one mean free path λ, which isn't calculated. Correlations that make electrons heavier are left out.", "These are the figures of the magnetic order that is given, and can change much with that order.", "The remaining notes are on the crystal's structure and ground state.", "r²SCAN can give a metal moments that are too large, or that the real one lacks, and can choose the wrong order."], "caution": "The crystal's structure or ground state is in some doubt; see the notes after the results.", "values": {"plasma_frequency_eV": 1.01, "rms_fermi_velocity_1e5_m_per_s": 1.39, "resistivity_times_mean_free_path_1e-16_ohm_m2": 72.7, "lowest_plasma_frequency_eV": 0.75, "highest_plasma_frequency_eV": 1.21, "resistivity_times_mean_free_path_along_best_axis_1e-16_ohm_m2": 53.2, "resistivity_times_mean_free_path_along_worst_axis_1e-16_ohm_m2": 121}, "structure": {"cell": {"a": 7.589, "b": 15.981, "c": 5.039}, "sites": [["Sc", "8j", 0.1199, 0.1421, 0], ["Mn", "8g", 0, 0.3069, 0.25], ["Mn", "8j", 0.2499, 0.4414, 0], ["Si", "4a", 0, 0, 0.25], ["Si", "8j", 0.0713, 0.5665, 0], ["Si", "8j", 0.2057, 0.7895, 0]], "relaxed_in": "r²SCAN", "starting_structure": "a guess, made by putting other elements into another crystal's structure, and relaxing or resizing it with learned potentials"}, "ground_state": {"method": "r²SCAN", "program": "dft", "energy_above_hull_meV_per_atom": 0, "magnetic_order": "antiferromagnetic"}, "notes_on_the_results": {"notes": ["The plasma frequency is 1.21 eV along c, 1.00 along b and 0.75 along a, with a root mean square of 1.01. On their own k-mesh, these sums have 0.28 states per eV and atom at the Fermi level.", "The resistivity times λ is 53.2 × 10⁻¹⁶ Ω m² along c, 70.5 along b and 121 along a, with a harmonic mean of 72.7.", "The remaining notes are on the crystal's structure and ground state.", "A non-collinear magnetic order, of which none was calculated, is likely to be lower.", "In its magnetic order, a distortion shifts atoms by up to 0.01 Å, which is averaged out in the structure that is given."]}, "run_times": {"this_property": ["r²SCAN single point with band energies, 20 runs (22 atoms, 320 k-points, spin-polarised): from 66 s (bands at 70 k-points) to 3.6 min (bands at 451 k-points) on 16 vCPUs (AMD EPYC), summing to 59 min.", "BoltzTraP2, band interpolation and Boltzmann transport, 4 runs (22 atoms, 14 bands): from 4 s (176 irreducible k-points) to 17 s (1,352 irreducible k-points) on 4 vCPUs (AMD EPYC), summing to 33 s.", "BoltzTraP2, band interpolation and Boltzmann transport (22 atoms, 14 bands, 3,958 irreducible k-points): 38 s on 32 vCPUs (AMD EPYC).", "Together these used 16 vCPU-hours."]}}